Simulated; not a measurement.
{"property": "how strain changes a point defect's energies", "host": "diamond", "formula": "C", "defect": "N on a site of C paired with an interstitial C", "symbol": "N_C–C_i", "method": "Plane-wave PAW DFT, in a supercell of 256 sites with one k-point away from Γ, Gaussian smearing of 0.01 eV and no symmetry, at 0 K and without vibrations, dispersion or spin–orbit coupling. Each charge starts from its own lowest site, structure and spin, which a search of many sites, rebonded shapes and random moves had found in r²SCAN and HSE06, without strain and with an older build. HSE06 relaxed the atoms to 0.005 eV/Å without strain, and to 0.01 at each strain of the series. DD-r²SCAN and r²SCAN each moved the atoms again, without strain. Each method has its own lattice and elastic constants, and its cutoff's middle is 510 eV in HSE06, 570 eV in DD-r²SCAN and 570 eV in r²SCAN. DD-r²SCAN is a dielectric-dependent global hybrid on r²SCAN, whose 17.3% of exact exchange is the inverse of r²SCAN's optical permittivity. G₀W₀ gives only the slope of the host's gap, on r²SCAN's orbitals and lattice and among 6×6×6 k-points. Each relaxed cell was searched for lower electronic states, with an open shell's net spin held. A strained one starts from the unstrained structure and magnetic order, so another form may come lower under strain. Dipoles come from the stress less the perfect supercell's, averaged over the defect's own symmetry. Charged formation energies have Kumagai and Oba's correction, with r²SCAN's static permittivity and its slope in the strain. Their dipoles take the band edge's own slope, in place of the program's estimated offset.", "known_error": "Against measurements, and as a share of their mean size, HSE06 missed the volumes of 12 dopants in Si, Ge, GaAs and diamond by 20% on average, the pressure shifts of 16 levels in Si, Ge, GaAs and InP by 19%, and the traceless dipoles of 6 defects in Si and diamond by 26%, with every clear sign right. Most of those levels' shifts are largely the band's own. No other host was checked, and so no oxide or nitride.", "definitions": "Strain and stress are positive in tension. The conventional cell's a lies along x and its b in the plane of x and y, and tensors are listed as xx, yy, zz, yz, xz and xy. The elastic dipole is minus the formation energy's slope in the strain, with the atoms' chemical potentials fixed. The relaxation volume is that energy's slope in the pressure, where 1 Å³ is 6.24 meV/GPa. It's the crystal's change of volume at a fixed number of sites. An atom's listed neighbours are only its nearest, and may leave out bonds that are over about a tenth longer. A charged defect's values depend on where its electrons go, and have the Fermi level tied to the valence band's top unless they name the conduction band. Where a strain splits either edge, dipoles and slopes take its mean, while the series takes the highest valence state and the lowest conduction one. Under biaxial strain the crystal is a film on the named plane with a free face, and under uniaxial stress a bar along the named direction with free sides, both by linear elasticity. Slopes are for the printed orientation under each equivalent plane or direction. The series takes at each sign the one that lowers the energy most, as if the defect could turn. Each charge is oriented and turned by itself, so the difference of two charges' printed slopes needn't be a level's.", "notes": [], "host_crystal": {"space_group": "Fd-3m", "a_b_c_Å": {"HSE06": [3.546, 3.546, 3.546], "DD-r²SCAN": [3.546, 3.546, 3.546], "r²SCAN": [3.56, 3.56, 3.56]}, "volume_per_atom_Å3": {"HSE06": 5.57, "DD-r²SCAN": 5.57, "r²SCAN": 5.64}, "bulk_modulus_GPa": {"HSE06": 470, "DD-r²SCAN": 471, "r²SCAN": 451}, "elastic_constants_in_HSE06_GPa": {"C11": 1138, "C12": 137, "C44": 609}, "band_gap_eV": {"HSE06": 5.33, "DD-r²SCAN": 5.62, "r²SCAN": 4.36}, "gap_under_pressure_meV_per_GPa": {"HSE06": 5.3, "DD-r²SCAN": 5.5, "r²SCAN": 5.2, "G₀W₀": 6.2}, "dipole_to_add_per_unit_charge_for_the_conduction_band_in_HSE06_eV": [2.5, 2.5, 2.5, 0.0, 0.0, 0.0]}, "states": [{"charge": 1, "net_spin_μB": 0, "structure_in_HSE06": {"point_group_within_0.04_Å": "2", "in_words": "One N has 3 C at 1.25 to 1.39 Å, and lies 0.66 Å from a site of C, which in the perfect crystal has 4 neighbours at a mean 1.53 Å. One C has 1 N at 1.25 Å and 2 C at 1.41 Å, and lies 0.60 Å from a site of C, which in the perfect crystal has 4 neighbours at a mean 1.53 Å.", "nearest_atoms_Å": ["N 0.00 0.63 0.00", "C 0.00 -0.63 0.00", "C -0.95 1.08 -0.91", "C 0.95 1.08 0.91", "C 0.96 -1.12 -0.90", "C -0.96 -1.12 0.90"]}, "Bader_charges_and_volumes_in_HSE06": "N -1.55 e and 6.9 Å³; C +0.65 e and 4.5 Å³", "elastic_dipole_eV": {"HSE06": [20.3, 56.0, 8.5, 0.0, 1.6, 0.0], "DD-r²SCAN": [18.2, 57.3, 10.6, 0.0, 1.9, 0.0], "r²SCAN": [19.5, 56.5, 8.7, 0.0, 1.7, 0.0]}, "relaxation_volume_Å3": {"HSE06": 9.6, "DD-r²SCAN": 9.8, "r²SCAN": 10.0}, "relaxation_volume_with_the_Fermi_level_at_the_conduction_band_Å3": {"HSE06": 10.5, "DD-r²SCAN": 10.6, "r²SCAN": 10.9}, "slopes_of_the_formation_energy": {"meV_per_%_of_biaxial_strain": {"(0 0 1)": {"HSE06": -742, "DD-r²SCAN": -732, "r²SCAN": -741}, "(0 1 0)": {"HSE06": -154, "DD-r²SCAN": -161, "r²SCAN": -161}, "(1 0 0)": {"HSE06": -596, "DD-r²SCAN": -638, "r²SCAN": -610}}, "meV_per_%_of_strain_under_uniaxial_stress": {"[1 1 0], [1 -1 0]": {"HSE06": -368, "DD-r²SCAN": -362, "r²SCAN": -366}, "[1 0 -1]": {"HSE06": -60, "DD-r²SCAN": -61, "r²SCAN": -63}, "[0 1 1], [0 1 -1]": {"HSE06": -295, "DD-r²SCAN": -316, "r²SCAN": -301}, "[1 0 1]": {"HSE06": -92, "DD-r²SCAN": -99, "r²SCAN": -96}}}}, {"charge": 0, "net_spin_μB": 1, "structure_in_HSE06": {"point_group_within_0.04_Å": "mm2", "in_words": "One N has 3 C at 1.27 to 1.38 Å, and lies 0.66 Å from a site of C, which in the perfect crystal has 4 neighbours at a mean 1.53 Å. One C has 1 N at 1.27 Å and 2 C at 1.41 Å, and lies 0.62 Å from a site of C, which in the perfect crystal has 4 neighbours at a mean 1.53 Å. The largest moments, in μB, are 0.49 on C.", "nearest_atoms_Å": ["N 0.00 0.63 0.00", "C 0.00 -0.63 0.00", "C -0.92 1.10 -0.92", "C 0.92 1.10 0.92", "C 0.93 -1.13 -0.93", "C -0.94 -1.13 0.94"]}, "Bader_charges_and_volumes_in_HSE06": "N -1.55 e and 6.8 Å³; C +0.53 e and 4.7 Å³", "elastic_dipole_eV": {"HSE06": [12.8, 59.7, 12.8, 0.0, -1.0, 0.0], "DD-r²SCAN": [12.8, 61.1, 12.8, 0.0, -1.0, 0.0], "r²SCAN": [12.5, 60.0, 12.5, 0.0, -0.9, 0.0]}, "relaxation_volume_Å3": {"HSE06": 9.7, "DD-r²SCAN": 9.8, "r²SCAN": 10.1}, "slopes_of_the_formation_energy": {"meV_per_%_of_biaxial_strain": {"(0 0 1), (1 0 0)": {"HSE06": -694, "DD-r²SCAN": -710, "r²SCAN": -698}, "(0 1 0)": {"HSE06": -112, "DD-r²SCAN": -120, "r²SCAN": -120}}, "meV_per_%_of_strain_under_uniaxial_stress": {"[1 1 0], [1 -1 0], [0 1 1], [0 1 -1]": {"HSE06": -344, "DD-r²SCAN": -352, "r²SCAN": -344}, "[1 0 -1]": {"HSE06": -66, "DD-r²SCAN": -69, "r²SCAN": -69}, "[1 0 1]": {"HSE06": -45, "DD-r²SCAN": -49, "r²SCAN": -50}}}}, {"charge": -1, "net_spin_μB": 0, "structure_in_HSE06": {"point_group_within_0.04_Å": "mm2", "in_words": "One N has 3 C at 1.27 to 1.37 Å, and lies 0.66 Å from a site of C, which in the perfect crystal has 4 neighbours at a mean 1.53 Å. One C has 1 N at 1.27 Å and 2 C at 1.40 Å, and lies 0.62 Å from a site of C, which in the perfect crystal has 4 neighbours at a mean 1.53 Å.", "nearest_atoms_Å": ["N 0.00 -0.64 0.00", "C 0.00 0.64 0.00", "C 0.91 -1.12 -0.91", "C -0.91 -1.12 0.91", "C -0.93 1.13 -0.93", "C 0.93 1.13 0.93"]}, "Bader_charges_and_volumes_in_HSE06": "N -1.49 e and 6.7 Å³; C +0.34 e and 5.0 Å³", "elastic_dipole_eV": {"HSE06": [11.0, 64.8, 11.0, 0.0, 2.4, 0.0], "DD-r²SCAN": [11.0, 66.4, 11.0, 0.0, 2.3, 0.0], "r²SCAN": [10.7, 65.4, 10.7, 0.0, 2.2, 0.0]}, "relaxation_volume_Å3": {"HSE06": 9.9, "DD-r²SCAN": 10.0, "r²SCAN": 10.3}, "relaxation_volume_with_the_Fermi_level_at_the_conduction_band_Å3": {"HSE06": 9.0, "DD-r²SCAN": 9.1, "r²SCAN": 9.4}, "slopes_of_the_formation_energy": {"meV_per_%_of_biaxial_strain": {"(0 0 1), (1 0 0)": {"HSE06": -731, "DD-r²SCAN": -749, "r²SCAN": -738}, "(0 1 0)": {"HSE06": -64, "DD-r²SCAN": -72, "r²SCAN": -72}}, "meV_per_%_of_strain_under_uniaxial_stress": {"[1 1 0], [1 -1 0], [0 1 1], [0 1 -1]": {"HSE06": -362, "DD-r²SCAN": -371, "r²SCAN": -364}, "[1 0 -1]": {"HSE06": -8, "DD-r²SCAN": -12, "r²SCAN": -13}, "[1 0 1]": {"HSE06": -56, "DD-r²SCAN": -59, "r²SCAN": -58}}}}], "levels": [{"transition": "(+1/0)", "above_the_valence_band_eV": {"HSE06": 0.71, "DD-r²SCAN": 0.7, "r²SCAN": 0.21}, "growth_of_its_distance_from_the_valence_band_meV_per_GPa": {"HSE06": 0, "DD-r²SCAN": 0, "r²SCAN": 0}, "growth_of_its_distance_from_the_conduction_band_meV_per_GPa": {"HSE06": 5, "DD-r²SCAN": 5, "r²SCAN": 5}}, {"transition": "(0/-1)", "above_the_valence_band_eV": {"HSE06": 4.02, "DD-r²SCAN": 4.27, "r²SCAN": 3.49}, "growth_of_its_distance_from_the_valence_band_meV_per_GPa": {"HSE06": 1, "DD-r²SCAN": 1, "r²SCAN": 1}, "growth_of_its_distance_from_the_conduction_band_meV_per_GPa": {"HSE06": 4, "DD-r²SCAN": 4, "r²SCAN": 4}}], "agreement_of_the_methods": "Each of the defect's volumes and slopes has 3 methods. Of the 24 that aren't close to zero, they agree on every sign, and their range is a median 4% of the largest size.", "series_in_HSE06": {"hydrostatic_pressure": {"volume_change_%": [-1.5, 0.0, 1.5], "pressure_GPa": [7.27, 0.0, -6.85], "band_gap_eV": [5.366, 5.328, 5.291], "charge_+1": {"change_in_formation_energy_meV": [430, 0, -418], "the_same_at_the_conduction_band_meV": [468, 0, -455], "mean_distance_from_N_to_its_3_nearest_C_Å": [1.341, 1.345, 1.35], "mean_distance_from_C_to_its_1_nearest_N_Å": [1.249, 1.252, 1.256]}, "charge_0": {"change_in_formation_energy_meV": [432, 0, -421], "mean_distance_from_N_to_its_3_nearest_C_Å": [1.337, 1.341, 1.345], "mean_distance_from_C_to_its_1_nearest_N_Å": [1.264, 1.267, 1.271]}, "charge_-1": {"change_in_formation_energy_meV": [440, 0, -429], "mean_distance_from_N_to_its_3_nearest_C_Å": [1.334, 1.338, 1.342], "mean_distance_from_C_to_its_1_nearest_N_Å": [1.269, 1.272, 1.276]}, "(+1/0)_above_the_valence_band_eV": [0.709, 0.706, 0.704], "(0/-1)_above_the_valence_band_eV": [4.024, 4.017, 4.009]}, "biaxial_strain_on_(0 0 1)_unless_another_is_named": {"strain_%": [-2.0, -1.0, 0.0, 1.0, 2.0], "stress_GPa": [-26.73, -12.88, 0.0, 11.97, 23.08], "volume_change_per_unit_strain": 1.76, "band_gap_eV": [5.069, 5.2, 5.328, 4.952, 4.591], "rise_of_the_valence_top_beyond_its_mean_slope_meV": [146, 69, 0, 130, 254], "what_spin–orbit_coupling_would_add_to_that_rise_meV": [0, 0, 0, -5, -5], "charge_+1": {"plane": ["(0 1 0)", "(0 1 0)", null, "(0 0 1)", "(0 0 1)"], "change_in_formation_energy_meV": [457, 224, 0, -619, -1240], "the_same_at_the_conduction_band_meV": [198, 96, 0, -995, -1977], "mean_distance_from_N_to_its_3_nearest_C_Å": [1.332, 1.339, 1.345, 1.351, 1.356], "mean_distance_from_C_to_its_1_nearest_N_Å": [1.25, 1.251, 1.252, 1.255, 1.257]}, "charge_0": {"plane": ["(0 1 0)", "(0 1 0)", null, "(0 0 1)", "(0 0 1)"], "change_in_formation_energy_meV": [233, 114, 0, -687, -1359], "mean_distance_from_N_to_its_3_nearest_C_Å": [1.329, 1.335, 1.341, 1.346, 1.351], "mean_distance_from_C_to_its_1_nearest_N_Å": [1.262, 1.265, 1.267, 1.272, 1.277]}, "charge_-1": {"plane": ["(0 1 0)", "(0 1 0)", null, "(0 0 1)", "(0 0 1)"], "change_in_formation_energy_meV": [-7, -3, 0, -850, -1674], "mean_distance_from_N_to_its_3_nearest_C_Å": [1.327, 1.332, 1.338, 1.343, 1.348], "mean_distance_from_C_to_its_1_nearest_N_Å": [1.266, 1.269, 1.272, 1.277, 1.281]}, "(+1/0)_above_the_valence_band_eV": [0.483, 0.596, 0.706, 0.639, 0.588], "(0/-1)_above_the_valence_band_eV": [3.777, 3.9, 4.017, 3.854, 3.702]}, "uniaxial_stress_along_[1 1 0]_unless_another_is_named": {"strain_%": [-1.0, 0.0, 1.0], "stress_GPa": [-12.67, 0.0, 11.93], "volume_change_per_unit_strain": 0.87, "band_gap_eV": [5.247, 5.328, 5.13], "rise_of_the_valence_top_beyond_its_mean_slope_meV": [52, 0, 63], "what_spin–orbit_coupling_would_add_to_that_rise_meV": [-4, 0, -4], "charge_+1": {"direction": ["[1 0 -1]", null, "[1 1 0]"], "change_in_formation_energy_meV": [112, 0, -310], "the_same_at_the_conduction_band_meV": [31, 0, -509], "mean_distance_from_N_to_its_3_nearest_C_Å": [1.345, 1.345, 1.348], "mean_distance_from_C_to_its_1_nearest_N_Å": [1.252, 1.252, 1.254]}, "charge_0": {"direction": ["[1 0 1]", null, "[1 1 0]"], "change_in_formation_energy_meV": [45, 0, -343], "mean_distance_from_N_to_its_3_nearest_C_Å": [1.336, 1.341, 1.343], "mean_distance_from_C_to_its_1_nearest_N_Å": [1.266, 1.267, 1.27]}, "charge_-1": {"direction": ["[1 0 -1]", null, "[1 1 0]"], "change_in_formation_energy_meV": [-44, 0, -424], "mean_distance_from_N_to_its_3_nearest_C_Å": [1.333, 1.338, 1.34], "mean_distance_from_C_to_its_1_nearest_N_Å": [1.271, 1.272, 1.274]}, "(+1/0)_above_the_valence_band_eV": [0.639, 0.706, 0.674], "(0/-1)_above_the_valence_band_eV": [3.927, 4.017, 3.936]}}, "run_times": ["HSE06 relaxation and search for lower states of the perfect supercell, in the DFT code (256 atoms): 982 s on 8 vCPUs (AMD EPYC).", "HSE06 relaxation and search for lower states, in the DFT code, 3 runs (257 atoms): 30 to 31 s each on one H100.", "HSE06 relaxations and searches for lower states under strain of the perfect supercell, in the DFT code, 4 runs (256 atoms): 34 to 77 s each on one H200.", "HSE06 relaxations and searches for lower states under strain of the perfect supercell, in the DFT code, 2 runs (256 atoms): 44 to 67 s each on one H100.", "HSE06 relaxations and searches for lower states under strain, in the DFT code, 3 runs (257 atoms): 163 to 185 s each on one H100.", "DD-r²SCAN relaxation and search for lower states of the perfect supercell, in the DFT code (256 atoms): 31 s on one H200.", "DD-r²SCAN relaxation and search for lower states, in the DFT code, 3 runs (257 atoms): 38 to 47 s each on one H100.", "r²SCAN relaxation and search for lower states of the perfect supercell, in the DFT code (256 atoms): 198 s on 8 vCPUs (AMD EPYC).", "r²SCAN relaxation and search for lower states, in the DFT code, 3 runs (257 atoms): 160 to 261 s each on 8 vCPUs (AMD EPYC)."]}